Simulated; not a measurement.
{"reaction": "AlF3 + SiH4 → Al(SiH3)F2 + HF", "what": "Silylation in the gas: the SiH3 of SiH4 takes the place of F on Al, and that leaves with its H.", "about": "One reaction of two uncharged molecules in the gas. The first is a precursor for atomic layer or chemical vapour deposition, a fragment of one or the product of its earlier exchanges, and the other a co-reactant, etchant, by-product or radical that it may meet. Such reactions run where doses overlap, and are only analogues of those on a surface. The reaction was listed by rule, so the same pair may react faster in another way, and its molecules may never have been made. Each is taken as a monomer, though some, such as BH3 and many of Al's, dimerise. Formulas show which atoms are joined, and no multiple bonds.", "method": {"program": "PySCF 2.15.1, in Gaussian basis sets with density fitting. Elements beyond Kr have scalar-relativistic core potentials, and lighter ones no relativity.", "search": "The learned potential OrbMol-v2 searched each molecule's shapes, conformers and spins. It sought the path from random guesses with the bonds half made, and by drawing the free molecules together, and followed each saddle down on both sides. Isomers of one complex are taken to interconvert freely.", "structures": "The lowest few forms of each molecule and the lowest path's saddles were relaxed in ωB97X-D3(BJ), in def2-TZVP with def2-SVP on C and H. So were that path's intermediates, and the reactants' complex and the deepest one where the potential binds them by over 34 kJ/mol, in one whole spin. That functional also gave the harmonic vibrations (by finite differences), the dipoles, the Mayer bond orders and the Hirshfeld charges, whose free atoms are spherical, spin-restricted Hartree–Fock ones.", "energies": "Single points on those structures in def2-TZVPD, with no counterpoise correction. ωB97M-V is the main method, and each molecule has the spin that is lowest in it. Open shells are unrestricted, and so is a singlet saddle, pair's complex or molecule with a partly filled d shell, where ωB97X-D3(BJ) finds that lower. Those states were tested for stability only in that functional, from which the others start. The d⁰ molecules of Cr, Ru and Os were tested too, unless a doubt says otherwise, but are taken as open shells only where all four functionals prefer that by 8 kJ/mol or more, since exact exchange favours it. Other singlet molecules are restricted and untested. r²SCAN has no exact exchange, and usually puts barriers too low. Spin–orbit coupling is left out, but for the levels of free O, OH and halogen atoms, which are from separate first-order PBE0 runs in our DFT code.", "CCSD(T)": "On restricted Hartree–Fock orbitals with a frozen core, in def2-TZVPP, plus MP2's change on going to def2-QZVPP. It isn't extrapolated to a complete basis. Transition metals' outer s and p shells, and the d shells of Ga to Br and In to I, are correlated in these valence bases with no counterpoise correction, which overbinds their saddles and complexes (by up to 26 kJ/mol, or 39%, in a few tests in MP2).", "thermal_terms": "Ideal gases at 1 bar, of rigid rotors with unscaled harmonic vibrations, each in one conformer. The entropy of modes under about 100 cm⁻¹ is damped by Grimme's formula. All the methods share these terms.", "rates": "Transition-state theory from the free reactants over each saddle, with Eckart's tunnelling. That is in series with their meeting, as hard spheres 5 Å across, and with the products' parting, by detailed balance with such a meeting (or for a single product, with its falling apart at kT/h). They're forward rates, in the limit of high pressure, with any complex in a steady state. An error of 10 kJ/mol changes one eightfold at 300 °C. The shared entropies' error can be tenfold too, and isn't in the spread."}, "known_errors": ["Against measurements on small molecules, ωB97M-V missed three of our five marks. Its reaction enthalpies are off by 7 kJ/mol on average (8%) in 27 cases with no transition metal, which passed, and by 20 (24%) in 14 with one, which missed. Its 16 rates of abstraction are off threefold on average, which passed. Its 12 other rates are off twentyfold, and their changes between like cases by 106%, which missed. The worst are its only two of transition metals: Ti(NMe2)4 with NH3 is ten million times too slow, for no known reason, and Fe(CO)4 with H2, which changes spin, 20,000 times too fast. Its 20 activation energies are off by 7 kJ/mol (42%), which missed. In that order CCSD(T), which lacks that Ti case, is off by 6%, 16%, elevenfold, eightfold and 21%. Four more cases have no calculated rate. Nearly all the rates are of silanes and germanes, and none is of Mo, W, Ru, Rh or Ir, nor of an exchange between centres, a silylation, an addition to an oxo or a transfer of O.", "In 47 random cases with a rate, most of them small, a separate search from other random starts gave one over ten times higher in 1 (2%), by 300,000 times, and over ten times lower in 2.", "DFT refines only the potential's lowest saddle for a stage, unless that fails. "], "molecules": {"AlF3": {"spin": "singlet", "reacting_bonds": ["Al–F 1.64 Å, order 1.15"], "charges_e": ["Al +0.86"], "dipole_D": 0.0, "symmetry_number": 6}, "SiH4": {"spin": "singlet", "reacting_bonds": ["H–Si 1.48 Å, order 0.96"], "dipole_D": 0.0, "symmetry_number": 12}, "Al(SiH3)F2": {"spin": "singlet", "reacting_bonds": ["Al–Si 2.42 Å, order 0.97"], "charges_e": ["Al +0.62"], "dipole_D": 1.78, "symmetry_number": 2}, "HF": {"spin": "singlet", "reacting_bonds": ["H–F 0.93 Å, order 0.97"], "dipole_D": 1.9, "symmetry_number": 1}}, "reaction_enthalpy_at_298_K_kJ_mol": {"ωB97M-V": 165.7, "PW6B95-D3(BJ)": 158.2, "PBE0-D3(BJ)": 145.2, "r²SCAN-D4": 165.0, "CCSD(T)": 166.8, "range": "21.6 kJ/mol, 13% of their mean size", "signs": "agree"}, "of_which_zero_point_kJ_mol": 0.2, "reaction_entropy_at_298_K_J_mol_K": 24.7, "ωB97M-V_reaction_free_energy_at_1_bar_kJ_mol": {"100 °C": 156.8, "200 °C": 154.5, "300 °C": 152.1, "400 °C": 149.6}, "paths": [{"whole_spin": "singlet", "tries": 192, "path": "The lowest found. A lower one may exist.", "stages": [{"saddle_between": "the reactants' complex and the products' complex, by descents in DFT", "imaginary_mode_cm-1": "726i", "enthalpy_over_the_free_reactants_at_298_K_kJ_mol": {"ωB97M-V": 160.0, "PW6B95-D3(BJ)": 152.3, "PBE0-D3(BJ)": 134.0, "r²SCAN-D4": 136.8, "CCSD(T)": 167.5, "range": "33.5 kJ/mol, 22% of their mean size", "signs": "agree"}, "of_which_zero_point_kJ_mol": -1.1, "entropy_at_298_K_J_mol_K": -119.6, "parting": ["Al–F 1.86 Å, order 0.56", "H–Si 2.05 Å, order 0.27"], "forming": ["Al–Si 2.54 Å, order 0.68", "H–F 1.09 Å, order 0.55"], "other_bonds_between_the_two": ["Al–H 1.85 Å, order 0.15"], "charge_on_the_first_reactants_atoms_e": -0.12, "structure_Å": "Al 0.00 0.00 0.00; F -1.44 0.43 1.10; F 1.37 -0.12 0.90; F -0.44 -1.20 -1.04; Si -0.28 2.30 -1.04; H -1.46 2.57 -1.90; H -1.25 1.29 0.45; H 0.08 3.51 -0.26; H 0.87 1.97 -1.93"}], "lowest_complexes_found": [{"what": "the reactants' complex", "enthalpy_over_the_free_reactants_at_298_K_kJ_mol": {"ωB97M-V": -31.5, "PW6B95-D3(BJ)": -34.7, "PBE0-D3(BJ)": -33.9, "r²SCAN-D4": -36.1, "range": "4.6 kJ/mol, 14% of their mean size", "signs": "agree"}, "entropy_at_298_K_J_mol_K": -106.8, "parting": ["Al–F 1.65 Å, order 1.11", "H–Si 1.52 Å, order 0.71"], "forming": ["Al–Si 2.95 Å, order 0.17", "H–F 2.59 Å, order 0.00"], "other_bonds_between_the_two": ["Al–H 1.88 Å, order 0.24"], "charge_on_the_first_reactants_atoms_e": -0.22}]}], "rates": {"°C": [100, 200, 300, 400], "log10_rate_constant_cm3_per_molecule_and_s": {"ωB97M-V": [-35.1, -30.2, -27.0, -24.7], "PW6B95-D3(BJ)": [-34.0, -29.4, -26.3, -24.1], "PBE0-D3(BJ)": [-31.5, -27.3, -24.6, -22.6], "r²SCAN-D4": [-31.9, -27.7, -24.9, -22.9], "CCSD(T)": [-36.0, -31.0, -27.6, -25.2], "range": [4.5, 3.7, 3.0, 2.6]}, "ωB97M-V_log10_chance_per_collision": [-25.8, -20.9, -17.7, -15.4], "ωB97M-V_limited_at_300_°C_by": "a saddle", "ωB97M-V_tunnelling_factor_at_the_highest_saddle": [1.0, 1.0, 1.0, 1.0]}, "run_times": ["search over shapes, conformers and spins, with the learned potential OrbMol-v2, 4 runs (2 to 7 atoms): 12 to 20 s each on 4 vCPUs (AMD EPYC, Intel Xeon).", "ωB97X-D3(BJ) relaxations and vibrations, and single points in four functionals, in PySCF, 3 runs (2 to 5 atoms): 10 to 55 s each on 4 vCPUs (AMD EPYC).", "ωB97X-D3(BJ) relaxations and vibrations, and single points in four functionals, in PySCF (7 atoms): 81 s on 8 vCPUs (AMD EPYC).", "search for a reaction's path, with the learned potential OrbMol-v2, 2 runs (9 atoms): 144 to 267 s each on 16 vCPUs (AMD EPYC, Intel Xeon).", "ωB97X-D3(BJ) saddle search and vibrations, and single points in four functionals, in PySCF (9 atoms): 350 s on 8 vCPUs (AMD EPYC).", "ωB97X-D3(BJ) relaxation of a complex, its vibrations, and single points in four functionals, in PySCF (9 atoms): 146 s on 8 vCPUs (AMD EPYC).", "CCSD(T) in a triple-zeta basis, and MP2 in that and a quadruple-zeta one, in PySCF, 2 runs (7 to 9 atoms): 101 to 419 s each on 8 vCPUs (AMD EPYC).", "CCSD(T) in a triple-zeta basis, and MP2 in that and a quadruple-zeta one, in PySCF, 3 runs (2 to 5 atoms): 4 to 43 s each on 4 vCPUs (AMD EPYC)."]}